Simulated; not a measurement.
{"formula": "Sr2Pt2Ge", "space_group": "Fdd2", "property": "orbital make-up of the electronic states", "method": {"name": "r²SCAN, with Löwdin's projections of the states", "program": "our DFT code", "known_error": "In our tests on 61 crystals, our DFT code and VASP agreed within 0.05 eV on a centre and 1 point on a share nine times in ten, but another choice of orbitals often changes a share by 10 to 60% of itself, and typically moves a centre by 0.1 eV, or by 0.3 for an early metal's d and 0.7 for a metal's p."}, "notes": ["Our DFT code projects the states on free atoms' orbitals, made orthogonal by Löwdin's method, and our own script averages over energy, so counts and shares are approximate.", "A shell's centre is the mean energy of the middle 80% of its filled states, over all its element's atoms, and its marks are the means around their 10% and 90% points. Its count includes its share of the bonds, so a formally empty shell has one too.", "Energies are from the Fermi level, and states are counted down to −12 eV, or −17 for Ge 4s and Ge 4p. A shell may have gaps between its marks, so its centre is a mean and needn't be a level. Weight in a distant band can pull a mark far out, and the centre too.", "Densities of states are of both spins, and are converged to about 5%, except beside narrow peaks and in dips. Those at the Fermi level are averaged over about 0.1 eV, so beside a steep edge they take in its tail.", "The rest of the states lies in shells that aren't named, such as most elements' outer s, or in no orbital, as between the atoms. Most metals' empty p shells aren't projected on, so their neighbours' counts and shares take in part of that weight.", "The empty d shell of Sr is projected on for the shares, and not for the counts.", "The d shell of Sr is wide enough to take in part of the neighbours' states, so its weight at the Fermi level can be too high.", "These states are calculated without spin–orbit coupling, which would split Pt 5d."], "structure": {"cell": {"a": 10.074, "b": 15.968, "c": 5.889}, "sites": [["Sr", "16b", 0.0831, 0.203, 0], ["Pt", "16b", 0.0913, 0.1269, 0.4989], ["Ge", "8a", 0, 0, 0.2857]], "relaxed_in": "r²SCAN", "starting_structure": "a guess, made by putting other elements into another crystal's structure, and relaxing or resizing it with learned potentials"}, "values": {"filled_shells": {"Pt 5d": {"electrons_per_atom": 9.3, "centre_eV": -3.52, "lower_mark_eV": -4.9, "upper_mark_eV": -2.2}, "Ge 4s": {"electrons_per_atom": 1.6, "centre_eV": -9.14, "lower_mark_eV": -10.3, "upper_mark_eV": -3.1}, "Ge 4p": {"electrons_per_atom": 3.4, "centre_eV": -3.32, "lower_mark_eV": -5.8, "upper_mark_eV": -0.8}}, "states_at_the_fermi_level_per_eV_per_atom": 0.34, "mean_states_per_eV_per_atom_in_ranges_from_the_fermi_level": {"−1.5 to 0 eV": 0.35, "−0.3 to 0 eV": 0.2, "0 to 0.3 eV": 0.65, "0 to 1.5 eV": 0.57}, "shares_at_the_fermi_level_percent": {"Sr 4d": 36, "Ge 4p": 19, "Pt 5d": 18, "Ge 4s": 3, "the rest": 24}, "states_at_the_fermi_level_per_eV_per_atom_of_its_element": {"Sr 4d": 0.3, "Pt 5d": 0.15, "Ge 4s": 0.045, "Ge 4p": 0.33}}, "ground_state": {"method": "r²SCAN", "program": "our DFT code", "energy_above_hull_meV_per_atom": 18, "magnetic_order": "none"}, "notes_on_the_results": {"notes": ["Within 1.5 eV of the Fermi level the density of states, per eV and atom and averaged over about 0.1 eV, is highest (0.75) at +0.90 eV. Within 1.5 eV of the Fermi level it is lowest (0.18) at −0.15 eV."]}, "run_times": {"this_property": ["Our DFT code, r²SCAN single point with density of states, 2 runs (10 atoms, 8×8×8 k-mesh, 14×14×14 k-mesh for the density of states): 95 s to 1.8 min each on 16 vCPUs (AMD EPYC).", "Of these, the runs added for the analysis of the shells (methods run: r²SCAN) used 25 vCPU-minutes.", "Of these, the runs added for the analysis of the Fermi level (methods run: r²SCAN) used 29 vCPU-minutes.", "A calculation may also rest on runs that weren't added for it."]}}